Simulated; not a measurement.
{"property": "nucleation of a metal on a surface: a small cluster, flat against heaped", "metal": "Re", "atoms": 3, "substrate": "a free monolayer of MoS₂, with one top S in 16 missing", "series": ["Re clusters on a free monolayer of MoS₂, with one top S in 16 missing, by the number of atoms", "Clusters of 3 atoms on a free monolayer of MoS₂, with one top S in 16 missing, by the metal", "Clusters of 3 Re atoms, by the substrate"], "slab": "The sheet has the bulk crystal's lattice, and one atom is held so that it can't drift. Its cell has 47 atoms.", "method": "Plane-wave PAW DFT, with a dipole correction, a 2×2 k-mesh and 0.03 eV of Gaussian smearing, from which the energies are extrapolated to none. r²SCAN+rVV10 (cutoff 450 eV) chose the structures. PBEsol (420 eV) and rev-vdW-DF2 (420 eV) relaxed those again wherever they give a value, with no wider search. All are on r²SCAN+rVV10's lattice. In the DFT code each final energy had a search for lower electronic states with collinear spins, which doesn't try every magnetic order. There is no spin–orbit, zero-point or thermal term, and no vibrations were calculated. The free atom is in each method's lowest state, which needn't be the real atom's.", "search": "The learned potentials PET-MAD-S v1.6.0 and PET-OMat-S v1.0.0 (with D3) and a third one relaxed 390 random, grown and altered starts, and any that split or came within 4.3 Å of its periodic image was dropped. r²SCAN+rVV10 at 450 eV on a 1×1 k-mesh shifted off Γ began to relax 19 of their low structures, and went on with 8, of which 5 had the full settings. A potential also chose some of the relaxations' steps, but every structure here ends on DFT's own forces (at most 0.06 eV/Å, or 0.08 in the other relaxed methods).", "definitions": "A cluster is heaped if an atom sits on top of others, or stands over 1.2 Å above one and clearly further from the slab, so an upright one counts. Any other is called flat, and can be tilted, puckered or even three-dimensional. Either may be a saddle. One under which a bond of the slab has parted counts apart, as reacted. Reactions, alloying and defects weren't searched for. But for their difference, the energies are of the lower of flat and heaped, and a positive binding is a gain.", "known_errors": "This method missed our own marks against measurements. In r²SCAN+rVV10, dimers' binding on metals had a median error of 47% (0.09 eV; always guessing the measured median gives 34%), too strong in 6 of 14, with the right sign in 10 of 11 changes over 0.1 eV. Lone atoms' binding, nearly all on metals, had a median error of 26% (0.53 eV; always guessing the measured median gives 15%), too strong in 21 of 26, with the right sign in 48 of 62 changes over 0.1 eV. Whether the flat cluster of six is the lower gave the observed wetting in 50 of 59 pairs, and wrongly said 'wets' in 9 and 'does not wet' in 0, while guessing that metals alone are wetted gets 50. No nitride, silica or passivated face was among these. A search of twice the effort from another seed, on 25 random pairs of this sort, ended over 0.1 eV lower for 8 of 129 structures and as much higher for 1 (by at most 1.2 eV, or 11% of that one's binding against free atoms). It found 6 forms that the first hadn't, and missed 3. With a denser mesh (and a metal one layer thicker) or a wider sheet, the binding per atom of 12 clusters of four against free atoms moved by at most 0.09 eV (2%). Heaped less flat moved by at most 0.11 eV (10% of its mean size), but for one case whose new search missed the lowest heap, by 2.0 eV.", "doubts": ["The lone adatom sits in the cell's one vacancy, so a binding against lone adatoms or smaller clusters sets one cluster on one vacancy against parts that each have their own. It's far weaker than the binding of an atom that arrives over the perfect sheet, and a negative value doesn't mean that the atoms repel.", "Some of these results are doubtful; see the notes after them."], "note": "Its flat form's atoms differ in height by 1.2 Å, so that form isn't a level layer.", "energies_eV": {"heaped less flat, for the whole cluster (positive if flat is lower)": {"r²SCAN+rVV10": 0.3, "PBEsol": 0.36, "rev-vdW-DF2": 0.09}, "binding per atom, against lone adatoms": {"r²SCAN+rVV10": 0.0, "PBEsol": 0.45, "rev-vdW-DF2": 0.33}, "binding of the last atom, against a lone adatom": {"r²SCAN+rVV10": 0.27, "PBEsol": 0.69, "rev-vdW-DF2": 0.55}, "energy per atom over the bulk metal": {"r²SCAN+rVV10": 3.25, "PBEsol": 3.2, "rev-vdW-DF2": 3.15}, "binding per atom, against free atoms": {"r²SCAN+rVV10": 4.71, "PBEsol": 5.58, "rev-vdW-DF2": 4.93}}, "agreement_on_the_sign": {"heaped less flat, for the whole cluster (positive if flat is lower)": "all 3 methods agree", "binding per atom, against lone adatoms": "too close to tell, as a value is within 0.04 eV of zero"}, "reacted_over_the_lowest_intact_in_r²SCAN+rVV10_eV": -1.81, "structures_in_r²SCAN+rVV10": {"surface_cell_ang": [[12.69, 0.0], [-6.35, 10.99]], "flat": {"shape": "planar", "raised_atoms": 0, "distances_between_neighbours_ang": [2.29, 2.37, 2.44], "each_atom's_nearest_in_the_slab_ang": ["S 2.52, S 2.53, Mo 2.53, Mo 2.87, Mo 2.89", "S 2.29", "S 2.25"], "heights_over_the_clean_slab's_highest_atom_but_H_ang": [0.23, 1.42, 1.37], "largest_move_of_a_slab_atom_but_H_ang": 0.37, "bader_charge_e": 0.84, "atoms'_Hirshfeld_moments_muB": [0.7, -0.9, 1.0], "moment_of_the_cell_muB": 1.0, "highest_filled_and_lowest_empty_level_on_the_mesh_from_the_vacuum_eV": [-4.94, -4.45], "binding_within_the_cluster_lifted_off_and_frozen_eV": 6.4, "binding_of_that_frozen_cluster_to_the_slab_eV": 7.74, "distance_to_its_periodic_image_ang": 10.4, "atoms_from_its_middle_ang": ["Re -0.06 -1.18 -0.78", "Re -1.12 0.58 0.41", "Re 1.17 0.59 0.37"], "nearest_slab_atoms_ang": ["S 1.60 2.32 -1.01", "S -1.66 2.29 -1.01", "S -1.59 -3.13 -1.20", "S 1.49 -3.13 -1.20", "Mo -0.05 -2.42 -2.98", "S 3.11 -0.46 -1.04", "S -3.21 -0.48 -1.06", "Mo -1.60 0.38 -2.63", "Mo 1.51 0.40 -2.63"]}, "heaped": {"shape": "planar", "raised_atoms": 1, "distances_between_neighbours_ang": [2.21, 2.31, 2.61], "each_atom's_nearest_in_the_slab_ang": ["S 2.38, S 2.45", "S 2.55, Mo 2.57, Mo 2.65, S 2.72, Mo 2.93", "S 4.00"], "heights_over_the_clean_slab's_highest_atom_but_H_ang": [1.3, 0.19, 2.75], "largest_move_of_a_slab_atom_but_H_ang": 0.24, "bader_charge_e": 0.65, "atoms'_Hirshfeld_moments_muB": [-0.2, -0.6, 2.0], "moment_of_the_cell_muB": 1.0, "highest_filled_and_lowest_empty_level_on_the_mesh_from_the_vacuum_eV": [-4.46, -3.94], "binding_within_the_cluster_lifted_off_and_frozen_eV": 6.5, "binding_of_that_frozen_cluster_to_the_slab_eV": 7.34, "distance_to_its_periodic_image_ang": 10.9, "atoms_from_its_middle_ang": ["Re 1.06 0.62 -0.11", "Re -0.60 -0.55 -1.22", "Re -0.46 -0.07 1.34"], "nearest_slab_atoms_ang": ["S 1.36 2.57 -1.45", "S 2.95 -0.18 -1.45", "S -1.73 -2.82 -1.52", "Mo -0.21 -2.07 -3.26", "Mo -1.82 0.80 -3.16", "S -3.27 -0.13 -1.51", "Mo 1.33 0.70 -3.04", "S 1.36 -2.87 -1.59", "S -1.79 2.58 -1.55"]}, "reacted": {"shape": "planar", "distances_between_neighbours_ang": [2.3, 2.49, 2.6], "each_atom's_nearest_in_the_slab_ang": ["S 2.24, S 2.28", "S 2.53, Mo 2.59, Mo 2.69, S 2.87", "S 2.30, S 2.36, Mo 2.58, S 2.62"], "heights_over_the_clean_slab's_highest_atom_but_H_ang": [1.36, 0.28, 0.27], "slab_bonds_parted": {"Mo–S": 3}, "largest_move_of_a_slab_atom_but_H_ang": 2.4, "bader_charge_e": 1.06, "atoms'_Hirshfeld_moments_muB": [0.7, -0.1, 0.2], "moment_of_the_cell_muB": 1.0, "highest_filled_and_lowest_empty_level_on_the_mesh_from_the_vacuum_eV": [-5.29, -4.62], "distance_to_its_periodic_image_ang": 10.1, "atoms_from_its_middle_ang": ["Re 0.01 1.14 0.72", "Re -1.30 -0.42 -0.36", "Re 1.29 -0.71 -0.37"], "nearest_slab_atoms_ang": ["S -0.10 2.83 -0.74", "S 1.84 0.17 1.68", "S -0.08 -2.57 -0.89", "Mo 1.55 -1.89 -2.65", "Mo -0.03 0.76 -2.28", "S 3.04 -2.59 -0.88", "Mo -1.61 -1.85 -2.61", "S -3.09 -2.60 -0.86", "Mo -3.12 0.87 -2.31", "Mo 3.09 0.83 -2.27"]}}, "lone_adatom": {"binding_against_the_free_atom_eV": {"r²SCAN+rVV10": 4.72, "PBEsol": 5.13, "rev-vdW-DF2": 4.6}, "in_r²SCAN+rVV10": {"each_atom's_nearest_in_the_slab_ang": ["Mo 2.62, Mo 2.62, Mo 2.62"], "heights_over_the_clean_slab's_highest_atom_but_H_ang": [0.23], "largest_move_of_a_slab_atom_but_H_ang": 0.11, "bader_charge_e": 0.21, "atoms'_Hirshfeld_moments_muB": [2.7], "moment_of_the_cell_muB": 3.0, "highest_filled_and_lowest_empty_level_on_the_mesh_from_the_vacuum_eV": [-5.54, -4.0]}}, "free_atom's_unpaired_electrons": {"r²SCAN+rVV10": 5.0, "PBEsol": 5.0, "rev-vdW-DF2": 5.0, "HSE06+D3(BJ)": 5.0}, "bulk_metal_cohesive_energy_eV": {"r²SCAN+rVV10": 7.96, "PBEsol": 8.79, "rev-vdW-DF2": 8.08}, "clean_slab_in_r²SCAN+rVV10": {"band_edges_from_the_vacuum_on_a_3x3_mesh_through_Gamma_eV": [-6.02, -4.85]}, "other_runs": "Those of the lone adatom, the clean slab and the other references are in this pair's record of two atoms, and each smaller cluster's in its own.", "notes_on_the_results": {"doubts": ["With 2 and 3 Re a reacted structure lies lower in r²SCAN+rVV10, so the intact ones that the energies use are only metastable."]}, "run_times": ["relaxations with a learned potential, and not DFT, 4 runs (50 atoms): 1 to 21 s each on one shared H100.", "search for a cluster's structures on the learned potential PET-MAD-S v1.6.0 (50 atoms): 235 s on 8 vCPUs (Intel Xeon).", "search for a cluster's structures on the learned potential PET-OMat-S v1.0.0 (50 atoms): 227 s on 8 vCPUs (Intel Xeon).", "r²SCAN+rVV10 points of a first look at a cluster, in the DFT code, 9 runs (50 atoms): 14 to 16 s each on one H100.", "r²SCAN+rVV10 points of a first look at a cluster (first steps chosen on PET-MAD-S v1.6.0, corrected to them), in the DFT code, 6 runs (50 atoms): 21 to 24 s each on one H100.", "r²SCAN+rVV10 points of a first look at a cluster (first steps chosen on PET-OMat-S v1.0.0, corrected to them), in the DFT code, 4 runs (50 atoms): 21 to 24 s each on one H100.", "r²SCAN+rVV10 points that relax a cluster (first steps chosen on PET-OMat-S v1.0.0, corrected to them), in the DFT code, 2 runs (50 atoms): 14 to 32 s each on one H100.", "r²SCAN+rVV10 points that relax a cluster, in the DFT code, 4 runs (50 atoms): 13 to 21 s each on one H100.", "r²SCAN+rVV10 points that relax a cluster (first steps chosen on PET-MAD-S v1.6.0, corrected to them), in the DFT code, 2 runs (50 atoms): 21 to 32 s each on one H100.", "r²SCAN+rVV10 points that relax a cluster, with the search for lower states (first steps chosen on PET-MAD-S v1.6.0, corrected to them), in the DFT code (50 atoms): 31 s on one H100.", "r²SCAN+rVV10 points that relax a cluster, with the search for lower states, in the DFT code, 3 runs (50 atoms): 20 to 37 s each on one H100.", "r²SCAN+rVV10 points that relax a cluster, with the search for lower states (first steps chosen on PET-OMat-S v1.0.0, corrected to them), in the DFT code (50 atoms): 28 s on one H100.", "PBEsol points that relax a cluster, with the search for lower states, in the DFT code, 2 runs (50 atoms): 21 to 27 s each on one H100.", "rev-vdW-DF2 points that relax a cluster, with the search for lower states, in the DFT code, 2 runs (50 atoms): 20 to 23 s each on one H100.", "r²SCAN+rVV10 single points of a cluster lifted off its slab, with the search for lower states, in the DFT code, 2 runs (3 atoms): 16 to 17 s each on one H100."]}